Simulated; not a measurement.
{"reaction": "PtCl2(CO) + GeH4 → PtH(GeH3)Cl2(CO)", "what": "Oxidative addition in the gas: the metal inserts into the Ge–H bond of GeH4.", "about": "One reaction of two uncharged molecules in the gas. The first is a precursor for atomic layer or chemical vapour deposition, a fragment of one or the product of its earlier exchanges, and the other a co-reactant, etchant, by-product or radical that it may meet. Such reactions run where doses overlap, and are only analogues of those on a surface. The reaction was listed by rule, so the same pair may react faster in another way, and its molecules may never have been made. Each is taken as a monomer, though some, such as BH3 and many of Al's, dimerise. Formulas show which atoms are joined, and no multiple bonds.", "method": {"program": "PySCF 2.15.1, in Gaussian basis sets with density fitting. Elements beyond Kr have scalar-relativistic core potentials, and lighter ones no relativity.", "search": "The learned potential OrbMol-v2 searched each molecule's shapes, conformers and spins. It sought the path from random guesses with the bonds half made, and by drawing the free molecules together, and followed each saddle down on both sides. Isomers of one complex are taken to interconvert freely.", "structures": "The lowest few forms of each molecule and the lowest path's saddles were relaxed in ωB97X-D3(BJ), in def2-TZVP with def2-SVP on C and H. So were that path's intermediates, and the reactants' complex and the deepest one where the potential binds them by over 34 kJ/mol, in one whole spin. That functional also gave the harmonic vibrations (by finite differences), the dipoles, the Mayer bond orders and the Hirshfeld charges, whose free atoms are spherical, spin-restricted Hartree–Fock ones.", "energies": "Single points on those structures in def2-TZVPD, with no counterpoise correction. ωB97M-V is the main method, and each molecule has the spin that is lowest in it. Open shells are unrestricted, and so is a singlet saddle, pair's complex or molecule with a partly filled d shell, where ωB97X-D3(BJ) finds that lower. Those states were tested for stability only in that functional, from which the others start. The d⁰ molecules of Cr, Ru and Os were tested too, unless a doubt says otherwise, but are taken as open shells only where all four functionals prefer that by 8 kJ/mol or more, since exact exchange favours it. Other singlet molecules are restricted and untested. r²SCAN has no exact exchange, and usually puts barriers too low. Spin–orbit coupling is left out, but for the levels of free O, OH and halogen atoms, which are from separate first-order PBE0 runs in our DFT code.", "CCSD(T)": "On restricted Hartree–Fock orbitals with a frozen core, in def2-TZVPP, plus MP2's change on going to def2-QZVPP. It isn't extrapolated to a complete basis. Transition metals' outer s and p shells, and the d shells of Ga to Br and In to I, are correlated in these valence bases with no counterpoise correction, which overbinds their saddles and complexes (by up to 26 kJ/mol, or 39%, in a few tests in MP2).", "thermal_terms": "Ideal gases at 1 bar, of rigid rotors with unscaled harmonic vibrations, each in one conformer. The entropy of modes under about 100 cm⁻¹ is damped by Grimme's formula. All the methods share these terms.", "rates": "Transition-state theory from the free reactants over each saddle, with Eckart's tunnelling. That is in series with their meeting, as hard spheres 5 Å across, and with the products' parting, by detailed balance with such a meeting (or for a single product, with its falling apart at kT/h). They're forward rates, in the limit of high pressure, with any complex in a steady state. An error of 10 kJ/mol changes one eightfold at 300 °C. The shared entropies' error can be tenfold too, and isn't in the spread."}, "known_errors": ["Against measurements on small molecules, ωB97M-V missed three of our five marks. Its reaction enthalpies are off by 7 kJ/mol on average (8%) in 27 cases with no transition metal, which passed, and by 20 (24%) in 14 with one, which missed. Its 16 rates of abstraction are off threefold on average, which passed. Its 12 other rates are off twentyfold, and their changes between like cases by 106%, which missed. The worst are its only two of transition metals: Ti(NMe2)4 with NH3 is ten million times too slow, for no known reason, and Fe(CO)4 with H2, which changes spin, 20,000 times too fast. Its 20 activation energies are off by 7 kJ/mol (42%), which missed. In that order CCSD(T), which lacks that Ti case, is off by 6%, 16%, elevenfold, eightfold and 21%. Four more cases have no calculated rate. Nearly all the rates are of silanes and germanes, and none is of Mo, W, Ru, Rh or Ir, nor of an exchange between centres, a silylation, an addition to an oxo or a transfer of O.", "In 47 random cases with a rate, most of them small, a separate search from other random starts gave one over ten times higher in 1 (2%), by 300,000 times, and over ten times lower in 2.", "DFT refines only the potential's lowest saddle for a stage, unless that fails. "], "molecules": {"PtCl2(CO)": {"spin": "singlet", "charges_e": ["Pt +0.41"], "dipole_D": 1.05, "symmetry_number": 2}, "GeH4": {"spin": "singlet", "reacting_bonds": ["Ge–H 1.53 Å, order 0.96"], "charges_e": ["Ge +0.24"], "dipole_D": 0.0, "symmetry_number": 12}, "PtH(GeH3)Cl2(CO)": {"spin": "singlet", "reacting_bonds": ["Pt–Ge 2.47 Å, order 0.63", "Pt–H 1.59 Å, order 0.62"], "charges_e": ["Pt +0.33"], "dipole_D": 5.98, "symmetry_number": 1}}, "the_parted_bond_in_the_product": "Ge–H 1.98 Å, order 0.28", "reaction_enthalpy_at_298_K_kJ_mol": {"ωB97M-V": -121.6, "PW6B95-D3(BJ)": -116.4, "PBE0-D3(BJ)": -124.9, "r²SCAN-D4": -126.3, "CCSD(T)": -131.1, "range": "14.7 kJ/mol, 12% of their mean size", "signs": "agree"}, "of_which_zero_point_kJ_mol": 9.3, "reaction_entropy_at_298_K_J_mol_K": -141.1, "ωB97M-V_reaction_free_energy_at_1_bar_kJ_mol": {"100 °C": -68.6, "200 °C": -54.2, "300 °C": -39.9, "400 °C": -25.7}, "paths": [{"whole_spin": "singlet", "tries": 64, "path": "The lowest found. A lower one may exist.", "stages": [{"no_barrier": "On the potential the free reactants can fall together into an intermediate with both the old and the new bonds with no barrier. ωB97X-D3(BJ) single points at 22 places on that approach, from +1 to -128 kJ/mol over those molecules in their lowest spins, show none over 4 kJ/mol, though one between two of them wouldn't show, and that functional and basis tend to bind more than ωB97M-V does."}, {"no_saddle_in_DFT": "The potential has one between an intermediate with both the old and the new bonds and the product. DFT converged no saddle from it.", "electronic_energy_of_the_potentials_saddle_over_the_free_reactants_kJ_mol": {"ωB97M-V": -105.1, "PW6B95-D3(BJ)": -93.3, "PBE0-D3(BJ)": -94.3, "r²SCAN-D4": -86.1, "range": "19.0 kJ/mol, 20% of their mean size", "signs": "agree"}}], "lowest_complexes_found": [{"what": "an intermediate with both the old and the new bonds", "enthalpy_over_the_free_reactants_at_298_K_kJ_mol": {"ωB97M-V": -100.6, "PW6B95-D3(BJ)": -90.4, "PBE0-D3(BJ)": -93.7, "r²SCAN-D4": -84.0, "range": "16.6 kJ/mol, 18% of their mean size", "signs": "agree"}, "entropy_at_298_K_J_mol_K": -135.3, "parting": ["Ge–H 1.72 Å, order 0.45"], "forming": ["Pt–Ge 2.59 Å, order 0.45", "Pt–H 1.66 Å, order 0.45"], "charge_on_the_first_reactants_atoms_e": -0.18}]}], "rates": {"no_saddle": "The methods enter only by the reaction's free energy, so their agreement says nothing of the rate's error.", "°C": [100, 200, 300, 400], "log10_rate_constant_cm3_per_molecule_and_s": {"hard spheres": [-9.5, -9.5, -9.5, -9.4]}, "ωB97M-V_log10_chance_per_collision": [0.0, 0.0, 0.0, 0.0], "ωB97M-V_limited_at_300_°C_by": "the reactants' meeting, so this is only a ceiling, and the need to line up can make the real rate far lower"}, "doubts": ["A single product has to lose its energy in collisions, so at a reactor's low pressure the rate can be far lower, or the product may fall apart in another way.", "Some of these results are doubtful; see the notes after them."], "notes_on_the_results": {"doubts": ["In ωB97X-D3(BJ) PtH(GeH3)Cl2(CO) has a singlet form at least 45 kJ/mol lower, in which a new Cl–Ge bond has formed and a ligand has left the Pt, so it may not last.", "On the potential the singlet saddle's descent towards the products stops in a strained form, about 26 kJ/mol over them. The way between the two wasn't sought, so the barrier may be higher.", "A stage of the singlet path has no saddle in DFT, and its rate takes that stage to be no bottleneck.", "In the product the parted bond is only 0.45 Å longer than it was, so some of it remains, as a bridge or as in a σ complex."]}, "run_times": ["search over shapes, conformers and spins, with the learned potential OrbMol-v2, 3 runs (5 to 10 atoms): 10 to 36 s each on 4 vCPUs (AMD EPYC, Intel Xeon).", "ωB97X-D3(BJ) relaxations and vibrations, and single points in four functionals, in PySCF (5 atoms): 673 s on 16 vCPUs (AMD EPYC).", "ωB97X-D3(BJ) relaxations and vibrations, and single points in four functionals, in PySCF (5 atoms): 24 s on 4 vCPUs (AMD EPYC).", "ωB97X-D3(BJ) relaxations and vibrations, and single points in four functionals, in PySCF (10 atoms): 1,112 s on 8 vCPUs (AMD EPYC).", "search for a reaction's path, with the learned potential OrbMol-v2 (10 atoms): 95 s on 16 vCPUs (Intel Xeon).", "ωB97X-D3(BJ) single points along a path, in PySCF (10 atoms): 489 s on 8 vCPUs (AMD EPYC).", "ωB97X-D3(BJ) saddle search and vibrations, and single points in four functionals, in PySCF (10 atoms): 2,384 s on 8 vCPUs (AMD EPYC).", "ωB97X-D3(BJ) relaxation of a complex, its vibrations, and single points in four functionals, in PySCF (10 atoms): 619 s on 8 vCPUs (AMD EPYC).", "CCSD(T) in a triple-zeta basis, and MP2 in that and a quadruple-zeta one, in PySCF (5 atoms): 563 s on 8 vCPUs (AMD EPYC).", "CCSD(T) in a triple-zeta basis, and MP2 in that and a quadruple-zeta one, in PySCF (5 atoms): 44 s on 4 vCPUs (AMD EPYC).", "CCSD(T) in a triple-zeta basis, and MP2 in that and a quadruple-zeta one, in PySCF (10 atoms): 1,772 s on 16 vCPUs (AMD EPYC)."]}